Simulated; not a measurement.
{"property": "ideal shear strength", "host": "InP", "host_structure": "zinc-blende", "load": "shear on (1 1 1) along [1 1 -2]", "guest": "B on 1 of 8 In sites", "cell": "In7BP8", "series": ["The ideal strength of zinc-blende InP in shear on (1 1 1) along [1 1 -2], with a guest on 1 of 8 In sites", "The ideal strength of zinc-blende InP in shear on (1 1 1) along [1 1 -2], by its share of B on In sites"], "definition": "The crystal's (1 1 1) planes, whose normal is z, are sheared evenly towards [1 1 -2], which is x, with its atoms and the other five stresses relaxed. The guests form an ordered, neutral superlattice, whether or not so much would dissolve. Its planes of guests can set the peak, so a random solution's strength may be quite different. The ideal strength is the first peak of the true stress against the engineering strain, along a path that keeps the cell's periodicity and the symmetry that the load leaves. It is an upper bound for a crystal with no defects, and real ones usually fail far below it.", "method": "r²SCAN, PBEsol and RPBE each relaxed the crystal and followed its own path, in VASP 6.6.1 (a patched build), in a cell of 16 atoms with 216 k-points and Gaussian smearing of 0.1 eV. All values are from plane waves to 600 eV and the PAW datasets In_d_GW, B_GW and P_h. Stresses were corrected for the basis's Pulay stress. An optimiser of ours relaxed whatever the load's symmetry leaves free, until what was left should change the stress by about 1% or 0.02 GPa, though a point, even the peak, can be some 6% high where the crystal is about to give way. The highest point was then nudged, within that symmetry, and relaxed again more tightly. A fall of under 2% or 0.1 GPa isn't counted as a peak. The peak is the highest calculated point, so its strain can be off by half a step, and its stress can be about 2% low. HSE06 is a single point at r²SCAN's peak, on 8 k-points. Its stress is the slope of its energy along that path, with r²SCAN's change to the finer mesh added, so it only estimates its own peak. The runs had no spin, and at the highest stress a start from parallel moments found no lower state. With no load, the cell was also relaxed from a shake, which found nothing over 0.015 eV lower. It was then relaxed with each unlike bond of the guest pulled open by 1 Å, which found nothing over 0.01 eV lower. The pure host's path, on its own usual k-mesh, was tested near its highest stress, and further back if it was unstable there. The test took the phonons by finite displacements (Phonopy), at the 16 wavevectors of a supercell of 32 atoms with 48 k-points, and long waves in every direction from the elastic constants under that stress. It misses instabilities at other wavevectors, and any that has healed by that strain. Wavevectors are in the conventional cell's reciprocal vectors. Gaps are those on the k-mesh. There is no spin–orbit coupling, zero-point motion or temperature.", "known_errors": "Values of this sort haven't been checked against measurements. In a sample of cases, a finer k-mesh with less smearing moved most peaks by under 1%, but several metals' by up to 7%. Where a curve pauses, the mesh can also decide whether that pause counts as the first peak, and so change the value severalfold. Single points in a second code, our DFT code, on the same structures gave most peak stresses within 2%, and all over 1 GPa within 6%. Where PBEsol's peak was estimated in the same way as HSE06's, as a test, it missed that functional's own by 1% at the median, but by over 10% in a few cases.", "peak_stress_GPa": {"r2SCAN": 4.39, "PBEsol": 3.66, "RPBE": 3.86, "HSE06": 4.72}, "agreement": "The methods span 1.06 GPa, or 25% of their mean size.", "strain_at_the_peak_percent": {"r2SCAN": 29.8, "PBEsol": 28.0, "RPBE": 26.2}, "how_the_path_ends": {"r2SCAN": "The stress falls steeply or the crystal gives way between the peak and a strain of 30.6%.", "PBEsol": "The stress passes through a smooth peak.", "RPBE": "The stress falls steeply or the crystal gives way between the peak and a strain of 26.7%."}, "earlier_instability": "Whether a distortion that the path forbids sets in earlier wasn't tested. In r²SCAN, in the pure host, no tested phonon or long wave is clearly unstable at a strain of 31.5%, where the stress is 96% of its highest.", "pure_host_peak_stress_on_the_same_k_points_GPa": {"r2SCAN": 4.76, "PBEsol": 3.98, "RPBE": 4.41}, "change_from_the_pure_host_percent": {"r2SCAN": -7.6, "PBEsol": -8.0, "RPBE": -12.3}, "agreement_on_the_change": "The methods agree on the sign. They span 4.7 percentage points, or 51% of their mean size.", "unstrained_crystal": {"space_group": "F-43m (216)", "conventional_cell_to_which_the_indices_refer_as_a_mean_over_the_supercell": {"r2SCAN": {"a_ang": 5.747}, "PBEsol": {"a_ang": 5.716}, "RPBE": {"a_ang": 5.847}}, "volume_that_the_guest_adds_good_to_about_1_r2SCAN_ang3": -32.6, "structure_r2SCAN": {"cell_ang": [[-2.346, 4.063, 6.636], [-2.346, -4.063, 6.636], [4.692, 0.0, 6.636]], "atoms_ang": ["P 0.000 0.000 2.149", "In 2.334 0.000 3.326", "P 2.666 0.000 5.919", "In -1.167 -2.021 3.326", "P -1.333 -2.309 5.919", "In 1.167 -2.021 6.627", "P 1.172 -2.030 9.124", "In -1.167 2.021 3.326", "P -1.333 2.309 5.919", "In 1.167 2.021 6.627", "P 1.172 2.030 9.124", "In -2.334 0.000 6.627", "P -2.344 0.000 9.124", "In 0.000 0.000 9.953", "P 0.000 0.000 12.440", "B 0.000 0.000 0.000"]}}, "path_r2SCAN": {"columns": ["strain_percent", "stress_GPa", "energy_meV_per_atom", "volume_change_percent", "strain_along_z_percent", "the_In–P_bond_that_stretches_most_ang", "gap_eV"], "rows": ["0.0 | 0.0 | 0.0 | 0.0 | 0.0 | 2.614 | 0.42", "1.4 | 0.42 | 0.4 | 0.0 | 0.0 | 2.619 | 0.39", "3.5 | 0.98 | 2.6 | 0.0 | 0.0 | 2.628 | 0.34", "7.0 | 1.82 | 10.0 | -0.1 | 0.0 | 2.646 | 0.28", "10.5 | 2.53 | 21.5 | -0.3 | 0.0 | 2.666 | 0.26", "14.0 | 3.11 | 36.5 | -0.6 | 0.0 | 2.688 | 0.28", "17.5 | 3.57 | 54.4 | -0.9 | -0.1 | 2.711 | 0.3", "21.0 | 3.92 | 74.6 | -1.4 | -0.3 | 2.735 | 0.29", "24.5 | 4.18 | 96.4 | -1.9 | -0.5 | 2.764 | 0.28", "28.0 | 4.36 | 119.5 | -2.6 | -0.8 | 2.799 | 0.23", "29.8 | 4.39 | 131.2 | -2.9 | -0.9 | 2.88 | 0.17"]}, "path_PBEsol_strain_percent_and_stress_GPa": "0.0 0.0; 1.4 0.38; 3.5 0.9; 7.0 1.66; 10.5 2.3; 14.0 2.79; 17.5 3.17; 21.0 3.43; 24.5 3.59; 28.0 3.66; 29.8 3.65; 31.5 2.19", "path_RPBE_strain_percent_and_stress_GPa": "0.0 0.0; 1.4 0.36; 3.5 0.87; 7.0 1.65; 10.5 2.3; 14.0 2.83; 17.5 3.25; 21.0 3.58; 24.5 3.81; 26.2 3.86; 26.7 2.89", "at_the_highest_stress_r2SCAN": {"space_group": "Cm (8)", "stresses_xx_yy_zz_yz_xz_xy_GPa_tension_positive": [-0.02, -0.03, -0.02, 0.0, 4.39, 0.0], "bonds_in_the_cell_with_their_lengths_unstrained_and_here_ang": ["1 In–P: 2.61 to 2.88", "1 In–P: 2.61 to 2.77", "2 In–P: 2.50 to 2.57", "2 In–P: 2.50 to 2.56", "2 In–P: 2.61 to 2.67", "2 In–P: 2.49 to 2.53", "2 In–P: 2.61 to 2.64", "5 more sets", "1 B–P: 2.15 to 2.12", "2 In–P: 2.50 to 2.46", "2 B–P: 2.15 to 2.10"], "structure": {"cell_ang": [[-0.227, 4.244, 6.573], [-0.227, -4.244, 6.573], [6.376, 0.0, 6.573]], "atoms_ang": ["P 0.604 0.000 2.053", "In 3.078 0.000 3.290", "P 4.386 0.000 5.856", "In -0.150 -2.112 3.330", "P 0.553 -2.435 5.844", "In 3.060 -2.084 6.588", "P 3.812 -2.138 9.041", "In -0.150 2.112 3.330", "P 0.553 2.435 5.844", "In 3.060 2.084 6.588", "P 3.812 2.138 9.041", "In -0.242 0.000 6.589", "P 0.556 0.000 8.971", "In 2.901 0.000 9.919", "P 3.776 0.000 12.292", "B 0.004 0.000 0.012"]}}, "gaps_there_on_HSE06's_mesh_eV": {"HSE06": 0.48, "r2SCAN": 0.2}, "run_times": ["r²SCAN relaxation of the crystal, in VASP, 2 runs (2 atoms): 41 to 186 s each on 16 vCPUs (AMD EPYC, Intel Xeon).", "r²SCAN relaxations of the crystal with its guest, in VASP (16 atoms): 1,438 s on 32 vCPUs (AMD EPYC).", "r²SCAN relaxation of the crystal, in VASP (16 atoms): 2,071 s on 32 vCPUs (AMD EPYC).", "r²SCAN relaxations along the path, in VASP, 12 runs (16 atoms): 1,140 to 7,714 s each on 32 vCPUs (AMD EPYC, Intel Xeon).", "r²SCAN relaxations along the path, in VASP, 7 runs (2 atoms): 278 to 1,731 s each on 16 vCPUs (AMD EPYC, Intel Xeon).", "r²SCAN phonons and stiffness of the unstrained crystal, in VASP (32 atoms): 2,566 s on 32 vCPUs (AMD EPYC).", "r²SCAN phonons and stiffness of the strained crystal, in VASP (32 atoms): 9,819 s on 32 vCPUs (Intel Xeon).", "r²SCAN single point at the peak, and a trial of moments, in VASP (16 atoms): 1,392 s on 32 vCPUs (AMD EPYC).", "HSE06 single point at the peak, in VASP (16 atoms): 1,631 s on 32 vCPUs (AMD EPYC).", "r²SCAN single point at the peak, in VASP (16 atoms): 62 s on 32 vCPUs (AMD EPYC).", "PBEsol relaxation of the crystal, in VASP (16 atoms): 283 s on 32 vCPUs (AMD EPYC).", "PBEsol relaxations along the path, in VASP, 3 runs (16 atoms): 846 to 3,271 s each on 32 vCPUs (Intel Xeon).", "PBEsol relaxation of the crystal, in VASP (2 atoms): 33 s on 16 vCPUs (AMD EPYC).", "PBEsol relaxations along the path, in VASP (2 atoms): 707 s on 16 vCPUs (AMD EPYC).", "RPBE relaxation of the crystal, in VASP (16 atoms): 239 s on 32 vCPUs (Intel Xeon).", "RPBE relaxations along the path, in VASP, 13 runs (16 atoms): 1,110 to 3,729 s each on 32 vCPUs (AMD EPYC, Intel Xeon).", "RPBE relaxation of the crystal, in VASP (2 atoms): 25 s on 16 vCPUs (Intel Xeon).", "RPBE relaxations along the path, in VASP (2 atoms): 771 s on 16 vCPUs (AMD EPYC)."]}